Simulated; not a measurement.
{"formula": "UP2Se6", "space_group": "P4_2/m", "property": "Bader charges", "method": {"name": "r²SCAN+rVV10, with Bader's analysis of the density", "program": "our DFT code", "known_error": "In our tests on over 100 crystals, our DFT code's and VASP's mean charges of an element differed by 0.01 e in the median, and by about 0.3 e at most, in perchlorates, where our DFT code's match a calculation with all the electrons."}, "notes": ["Sites are numbered by element in the order of the structure's list, and are given only where an element's atoms differ by 0.05 e or more.", "A Bader charge is not an oxidation state: in a salt it's usually smaller, and in an alloy it also counts how the atoms share the space.", "Our own script averages the atoms' charges, and gives any maximum of the density on a bond between two like atoms of a non-metal or metalloid to those atoms.", "The values leave out spin–orbit coupling.", "The remaining notes are on the crystal's structure and ground state.", "A partly filled 5f shell has several states in r²SCAN, and a calculation can end in one that is up to 0.1 eV per atom above the lowest, with another gap and another ranking of the magnetic orders.", "The ground state's moments on uranium are the spins alone, without the orbital moments that spin–orbit coupling brings. The real moments on uranium, and their order, may be quite different, or they may vanish.", "r²SCAN puts the filled 5f levels of uranium too high and the empty ones too low, so the real gap may be much wider than r²SCAN's.", "The ground state's two gaps alone don't show whether spin–orbit coupling has inverted the bands.", "With spin–orbit coupling a gap in r²SCAN+rVV10 is usually too narrow, unless the bands are inverted, so it needn't be nearer the real one than the gap without.", "r²SCAN+rVV10 can choose the wrong magnetic order, or give one to a crystal that really has none."], "caution": "Some of these results are doubtful; see the notes after them.", "values": {"mean_charges_e": null}, "structure": {"cell": {"a": 7.032, "c": 10.275}, "sites": [["U", "2e", 0, 0, 0.25], ["P", "4j", 0.0579, 0.3501, 0], ["Se", "4j", 0.1952, 0.8319, 0], ["Se", "8k", 0.2265, 0.3231, 0.1768]], "relaxed_in": "r²SCAN+rVV10", "starting_structure": "a guess, made by putting other elements into another crystal's structure, and relaxing or resizing it with learned potentials"}, "ground_state": {"method": "r²SCAN+rVV10", "program": "our DFT code", "energy_above_hull_meV_per_atom": 0, "magnetic_order": "ferromagnetic", "kind_of_order_is_decided_in_this_method": false}, "notes_on_the_results": {"notes": ["A run for this analysis departs from the ground state's: the energy differs by over 25 meV per atom. So one of the two isn't converged, or they are in different states. For that reason its figures, which follow, don't count as the crystal's values.", "Bader charges, in e, as each element's mean: U +1.99, P +0.41 and Se −0.47.", "Where an element's atoms differ, their charges by site are: Se1 −0.51 and Se2 −0.45.", "The atoms' regions have mean volumes, in Å³, of: U 20.5, P 14.4 and Se 33.5.", "The remaining notes are on the crystal's structure and ground state.", "The magnetic order is undecided, since the lowest states are too close to rank with confidence."]}, "run_times": {"this_property": ["Our DFT code, r²SCAN+rVV10 single point with Bader charges (18 atoms, 128 k-points, spin-polarised): 2.0 min on 16 vCPUs (Intel Xeon)."]}}